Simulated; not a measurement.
{"formula": "Ti6C5O", "space_group": "C2/m", "property": "orbital make-up of the electronic states", "method": {"name": "r²SCAN, with Löwdin's projections of the states", "program": "our DFT code", "known_error": "In our tests on 61 crystals, our DFT code and VASP agreed within 0.05 eV on a centre and 1 point on a share nine times in ten, but another choice of orbitals often changes a share by 10 to 60% of itself, and typically moves a centre by 0.1 eV, or by 0.3 for an early metal's d and 0.7 for a metal's p."}, "notes": ["Our DFT code projects the states on free atoms' orbitals, made orthogonal by Löwdin's method, and our own script averages over energy, so counts and shares are approximate.", "A shell's centre is the mean energy of the middle 80% of its filled states, over all its element's atoms, and its marks are the means around their 10% and 90% points. Its count includes its share of the bonds, so a formally empty shell has one too.", "What a shell has below the lowest energy that is counted, as in the 2s bands of N, O and F, is left out, so its count can be short.", "Energies are from the Fermi level, and states are counted down to −12 eV. A shell may have gaps between its marks, so its centre is a mean and needn't be a level. Weight in a distant band can pull a mark far out, and the centre too.", "Densities of states are of both spins, and are converged to about 5%, except beside narrow peaks and in dips. Those at the Fermi level are averaged over about 0.1 eV, so beside a steep edge they take in its tail.", "The rest of the states lies in shells that aren't named, such as most elements' outer s, or in no orbital, as between the atoms. Most metals' empty p shells aren't projected on, so their neighbours' counts and shares take in part of that weight."], "structure": {"cell": {"a": 5.292, "b": 9.158, "c": 5.288, "beta": 109.58}, "sites": [["Ti", "4i", 0.2442, 0, 0.7571], ["Ti", "8j", 0.2453, 0.1707, 0.2476], ["C", "2a", 0, 0, 0], ["C", "4g", 0, 0.3331, 0], ["C", "4h", 0, 0.1672, 0.5], ["O", "2d", 0, 0.5, 0.5]], "relaxed_in": "r²SCAN", "starting_structure": "a guess, made by putting other elements into another crystal's structure, and relaxing or resizing it with learned potentials"}, "values": {"filled_shells": {"Ti 3d": {"electrons_per_atom": 2.7, "centre_eV": -3.64, "lower_mark_eV": -8.7, "upper_mark_eV": -1.3}, "C 2p": {"electrons_per_atom": 3.4, "centre_eV": -3.54, "lower_mark_eV": -5.3, "upper_mark_eV": -1.9}, "O 2p": {"electrons_per_atom": 5.0, "centre_eV": -6.47, "lower_mark_eV": -7.0, "upper_mark_eV": -4.0}}, "states_at_the_fermi_level_per_eV_per_atom": 0.26, "mean_states_per_eV_per_atom_in_ranges_from_the_fermi_level": {"−1.5 to 0 eV": 0.15, "−0.3 to 0 eV": 0.22, "0 to 0.3 eV": 0.31, "0 to 1.5 eV": 0.42}, "shares_at_the_fermi_level_percent": {"Ti 3d": 78, "C 2p": 17, "O 2p": 3, "the rest": 2}, "states_at_the_fermi_level_per_eV_per_atom_of_its_element": {"Ti 3d": 0.4, "C 2p": 0.1, "O 2p": 0.098}}, "ground_state": {"method": "r²SCAN", "program": "our DFT code", "energy_above_hull_meV_per_atom": 0, "magnetic_order": "none"}, "notes_on_the_results": {"notes": ["Within 1.5 eV of the Fermi level the density of states, per eV and atom and averaged over about 0.1 eV, is highest (0.66) at the upper end of that range. Within 1.5 eV of the Fermi level it is lowest (0.11) at −1.05 eV."]}, "run_times": {"this_property": ["Our DFT code, r²SCAN single point with density of states (12 atoms, 448 k-points, 2,925-point k-mesh for the density of states): 30 s on 16 vCPUs (AMD EPYC)."]}}